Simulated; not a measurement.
{"material": "Fm-3m Cu(110) on F-43m InP(110)", "family": "metals on semiconductors and insulators", "design": {"substrate": "InP", "film": "Cu", "fit": 1}, "method": "One abrupt interface between two stoichiometric slabs in vacuum, at 0 K, with the film strained to the substrate. Indices are on the axes of each space group's standard setting. Each crystal was relaxed beforehand in r²SCAN+rVV10 in VASP. The learned potential PET-MAD ranked its faces and endings, and with D3 chose the arrangement, and but for magnetic metals and some other magnets set the film's thinning and inner displacements and each slab's far face, which DFT holds as they are. r²SCAN+rVV10 in our DFT code (PAW, 480 eV, dipole correction) relaxed up to 6 Å on each side of the interface, and the same atoms of each slab alone, for up to three pairs of endings. The values are those of the pair with the highest work of separation less the cost of its two cuts, which is the potential's less what the bare slabs gain in DFT. Band edges are those of the unstrained bulk crystals in HSE06, plus any spin–orbit shift from r²SCAN in VASP, lined up by the atoms' potentials in each slab's middle, and followed to the interface along any field there.", "check_against_measurements": {"summary": "The barriers were compared with published measurements on 249 pairs, whatever face was measured and with a pair's two barriers related by its measured gap, and were 0.45 eV off for electrons and 0.53 for holes (root mean square), with the largest misses on wide gaps. Their differences between two substrates under one metal beat predicting none, though for electrons only narrowly without the gaps of over 5 eV, but those between two metals on one substrate didn't: they were 0.44 eV off against 0.38, though 70% of those measured at 0.2 eV or more had the right sign. The works were compared with those of 62 pairs, mostly from liquid drops on ceramics or glass and then raised by 28% (the median by which the solid metals' calculated surface energies exceed their liquids' measured surface tensions), and were 0.76 J/m² too high on average, most of all on nitrides, SiC and diamond, and their differences were worse than predicting none (1.04 against 0.54 J/m²). The dipole is unchecked. Where two metals' barriers were calculated to differ by 0.65 eV or more, the measured difference was typically a third of that, so a ranking of metals is the calculation's, and may not hold in real contacts. The 25 electron barriers that were calculated at 0.6 eV or less, with 1.5 eV or more for holes, were 0.5 eV too low on average. About a fifth of the library was added after this comparison: most of its magnets, ordered alloys and semimetals, every crystal of over 24 atoms, and those with Pr, Nd or a noble gas. Eleven electron barriers with those metals, seven of them Cr's, were then 0.77 eV off, or 0.43 without Cr on BN, which was 2.2 eV too low. Three more were stopped unfinished.", "properties": {"electron barrier": {"bar": "missed, with an error in a change of substrate of 0.63 eV, against a bar of 0.40 and 1.31 for predicting no change", "least_change_taken_as_resolved": "0.65 eV"}, "hole barrier": {"bar": "missed, with an error in a change of substrate of 0.80 eV, against a bar of 0.40 and 1.71 for predicting no change", "least_change_taken_as_resolved": "0.8 eV"}}, "failed": {"a barrier's change between two metals on one substrate": "an error of 0.44 eV, against a bar of 0.40 and 0.38 for predicting no change", "work of separation": "an error in a change of 1.04 J/m², against a bar of 0.45 and 0.54 for predicting no change"}}, "known_limit": "Against measurements of liquid metals on crystals with a gap, this method's works of separation did worse than predicting no change. They are those of ideal, clean faces, and can be many times the measured ones, above all on diamond, SiC and nitrides. Our DFT code often warns that a k-mesh, which is shifted off Γ, lacks the crystal's symmetry. For 107 bulk crystals with that warning, the HSE06 gaps were within 0.1 eV of VASP's. Its effect on the slabs is untested.", "warnings": ["Nothing tests how far the two crystals would react in time, or whether this interface could be grown. Other faces, endings or oxygen contents can give very different values."], "caution": "Some of these results are doubtful; see the notes after them.", "substrate": {"formula": "InP", "space_group": "F-43m", "lattice_lengths_A": [5.886, 5.886, 5.886], "face": "(110)", "cells_in_the_ending": 1, "outer_planes_before_relaxing": "InP, InP at 2.1 Å", "on_the_relaxed_bare_face": "each element's outermost atom lies at a depth of 0.0 Å for P and 0.7 Å for In", "hse06_gap_eV": 1.38, "r2scan_rvv10_gap_without_spin_orbit_coupling_eV": 1.06, "spin_orbit_coupling_included": true, "bare_ionisation_energy_eV": 5.61, "bare_electron_affinity_eV": 4.23}, "film": {"formula": "Cu", "space_group": "Fm-3m", "lattice_lengths_A": [3.569, 3.569, 3.569], "face": "(110)", "cells_in_the_ending": 1, "outer_planes_before_relaxing": "Cu, Cu at 1.3 Å, Cu at 2.5 Å", "note": "The lattice lengths are the unstrained crystal's, and the bare levels the strained film's.", "bare_work_function_eV": 4.52}, "fit": "8 cells of Cu(110) on 3 of InP(110), with [001] along [1-1-2], in 73.5 Å² and 146 atoms; the film is strained by +1.0% and +1.0% in the plane and −0.5% along its normal", "values": {"electron_barrier_eV": 0.45, "hole_barrier_eV": 0.93, "work_of_separation_J_per_m2": 1.84, "shortest_distance_across_A": 2.22, "interface_dipole_eV": -0.16}, "standard_errors": {}, "definitions": {"electron_barrier_eV": "The substrate's conduction edge less the Fermi level.", "hole_barrier_eV": "The Fermi level less the substrate's valence edge.", "work_of_separation_J_per_m2": "The energy to part the interface into two relaxed slabs, with the film still strained.", "shortest_distance_across_A": "The shortest distance between an atom of the substrate and one of the film.", "interface_dipole_eV": "How far joining raises the film's levels against the substrate's, from where a common vacuum level puts them."}, "search": ["the learned potential PET-MAD, with D3's dispersion, relaxed 32 placings, and has a work of separation of 1.93 J/m² for this one", "InP ends, before relaxing and in one cell of its face, in InP, InP at 2.1 Å"], "other_endings": [], "bonding": "shortest distance across 2.22 Å (Cu–P, the film's atom first); contacts within 1.17 times their covalent radii and 0.7 Å of both atoms' shortest: Cu–P 16.3 per nm² at 2.22–2.72 Å, Cu–In 16.3 per nm² at 2.53–3.05 Å", "structure": {"cell_A": [[4.162, 5.886, 0.0], [-8.324, 5.886, 0.0], [0.0, 0.0, 48.0]], "symbols": "In P In P In P In P In P In P In P In P In P In P In P In P In P In P In P In P In P In P In P In P In P In P In P In P In P In P In P In P In P In P In P In P In P Cu Cu Cu Cu Cu Cu Cu Cu Cu Cu Cu Cu Cu Cu Cu Cu Cu Cu Cu Cu Cu Cu Cu Cu Cu Cu Cu Cu Cu Cu Cu Cu Cu Cu Cu Cu Cu Cu Cu Cu Cu Cu Cu Cu Cu Cu Cu Cu Cu Cu Cu Cu Cu Cu Cu Cu Cu Cu Cu Cu Cu Cu Cu Cu Cu Cu Cu Cu Cu Cu Cu Cu Cu Cu Cu Cu Cu Cu Cu Cu", "substrate_atoms": 66, "positions_from_the_learned_potential_A": [[-4.16, 5.47, 7.8], [-2.08, 10.12, 7.13], [-2.08, 8.82, 9.35], [-4.16, 7.35, 9.45], [-4.16, 5.87, 11.55], [-2.08, 10.27, 11.49], [-2.08, 8.83, 13.59], [-4.16, 7.36, 13.59], [-4.16, 5.89, 15.68], [-2.08, 10.3, 15.68], [-2.08, 8.83, 17.76], [-4.16, 7.36, 17.76], [-4.16, 5.89, 19.84], [-2.08, 10.3, 19.84], [-2.08, 8.83, 21.92], [-4.16, 7.36, 21.92], [-4.14, 5.96, 24.04], [-6.2, 4.45, 24.01], [-2.16, 9.11, 26.26], [-4.05, 7.36, 26.18], [-3.04, 6.36, 28.33], [-2.49, 10.49, 28.53], [-4.16, 11.35, 7.8], [2.08, 4.23, 7.13], [-6.24, 8.82, 9.35], [0.0, 1.47, 9.45], [-4.16, 11.75, 11.55], [2.08, 4.38, 11.49], [2.08, 2.94, 13.59], [0.0, 1.47, 13.59], [0.0, 0.0, 15.68], [2.08, 4.41, 15.68], [2.08, 2.94, 17.76], [0.0, 1.47, 17.76], [0.0, 0.0, 19.84], [2.08, 4.41, 19.84], [2.08, 2.94, 21.92], [0.0, 1.47, 21.92], [-4.19, 11.65, 23.91], [2.05, 4.31, 24.12], [-6.3, 8.62, 26.24], [-0.09, 1.34, 25.95], [-0.57, 0.41, 28.25], [1.81, 3.23, 28.79], [-0.0, 5.47, 7.8], [-2.08, 4.23, 7.13], [-2.08, 2.93, 9.35], [0.0, 7.35, 9.45], [0.0, 5.87, 11.55], [-2.08, 4.38, 11.49], [-2.08, 2.94, 13.59], [-0.0, 7.36, 13.59], [0.0, 5.89, 15.68], [-2.08, 4.41, 15.68], [-2.08, 2.94, 17.76], [-0.0, 7.36, 17.76], [0.0, 5.89, 19.84], [-2.08, 4.41, 19.84], [-2.08, 2.94, 21.92], [-0.0, 7.36, 21.92], [0.02, 5.88, 23.96], [-2.08, 4.49, 23.91], [-2.08, 2.92, 25.85], [-0.09, 7.53, 25.9], [0.29, 5.93, 27.78], [-1.55, 4.13, 27.97], [-2.6, 6.26, 40.87], [-2.6, 4.05, 39.75], [-2.6, 6.26, 38.45], [-2.6, 4.06, 37.23], [-2.6, 6.27, 36.0], [-2.6, 4.06, 34.76], [-2.61, 6.26, 33.52], [-2.59, 4.06, 32.29], [-2.65, 6.28, 31.0], [-2.69, 4.02, 29.87], [-4.68, 3.32, 40.87], [-0.52, 7.0, 39.75], [-4.68, 3.32, 38.45], [-0.52, 7.0, 37.23], [-4.68, 3.32, 36.0], [-0.52, 7.0, 34.78], [-4.69, 3.32, 33.57], [-0.53, 6.99, 32.35], [-0.49, 9.17, 31.16], [-0.5, 7.05, 29.96], [-4.68, 7.73, 40.87], [-4.68, 5.52, 39.75], [-4.68, 7.73, 38.45], [-4.68, 5.53, 37.23], [-4.68, 7.74, 36.0], [-4.68, 5.54, 34.76], [-4.69, 7.74, 33.5], [-4.68, 5.53, 32.29], [-4.65, 7.7, 30.95], [-4.86, 5.32, 29.83], [-6.77, 4.79, 40.87], [-2.6, 8.47, 39.75], [-6.76, 4.79, 38.45], [-2.6, 8.47, 37.23], [-6.77, 4.79, 36.0], [-2.61, 8.46, 34.76], [-2.6, 10.67, 33.53], [-2.62, 8.46, 32.29], [-2.65, 10.65, 31.1], [-2.45, 8.52, 29.78], [1.56, 3.32, 40.87], [-6.76, 7.0, 39.75], [1.56, 3.32, 38.45], [-6.77, 7.0, 37.23], [1.56, 3.32, 36.0], [-6.76, 7.0, 34.76], [1.56, 3.31, 33.53], [-6.74, 6.98, 32.27], [1.59, 3.29, 31.09], [-6.71, 6.98, 29.72], [-0.52, 0.37, 40.87], [-4.68, 9.94, 39.75], [-0.52, 0.38, 38.45], [-4.68, 9.94, 37.23], [-0.52, 0.38, 36.0], [-4.69, 9.94, 34.75], [-0.51, 0.38, 33.5], [-4.69, 9.94, 32.26], [-0.49, 0.45, 31.0], [-4.54, 9.87, 29.68], [-0.52, 4.79, 40.87], [-0.52, 2.58, 39.75], [-0.52, 4.79, 38.45], [-0.52, 2.59, 37.23], [-0.52, 4.79, 36.0], [-0.52, 2.58, 34.75], [-0.51, 4.78, 33.54], [-0.51, 2.6, 32.25], [-0.51, 4.82, 31.08], [-0.44, 2.79, 29.63], [-2.6, 1.85, 40.87], [1.56, 5.52, 39.75], [-2.6, 1.85, 38.45], [1.56, 5.53, 37.23], [-2.6, 1.85, 36.0], [1.57, 5.53, 34.76], [-2.59, 1.85, 33.51], [1.58, 5.53, 32.29], [-2.55, 1.83, 30.99], [1.65, 5.44, 29.83]], "relaxed_positions_A": [[-4.16, 5.47, 7.8], [-2.08, 10.12, 7.13], [-2.08, 8.82, 9.35], [-4.16, 7.35, 9.45], [-4.16, 5.87, 11.55], [-2.08, 10.27, 11.49], [-2.08, 8.83, 13.59], [-4.16, 7.36, 13.59], [-4.16, 5.89, 15.68], [-2.08, 10.3, 15.68], [-2.08, 8.83, 17.76], [-4.16, 7.36, 17.76], [-4.16, 5.89, 19.84], [-2.08, 10.3, 19.84], [-2.08, 8.83, 21.92], [-4.16, 7.36, 21.92], [-4.14, 5.97, 24.05], [-6.2, 4.46, 23.99], [-2.17, 9.13, 26.24], [-4.05, 7.35, 26.19], [-3.02, 6.37, 28.37], [-2.47, 10.46, 28.55], [-4.16, 11.35, 7.8], [2.08, 4.23, 7.13], [-6.24, 8.82, 9.35], [0.0, 1.47, 9.45], [-4.16, 11.75, 11.55], [2.08, 4.38, 11.49], [2.08, 2.94, 13.59], [0.0, 1.47, 13.59], [0.0, 0.0, 15.68], [2.08, 4.41, 15.68], [2.08, 2.94, 17.76], [0.0, 1.47, 17.76], [0.0, 0.0, 19.84], [2.08, 4.41, 19.84], [2.08, 2.94, 21.92], [0.0, 1.47, 21.92], [-4.2, 11.65, 23.9], [2.04, 4.3, 24.12], [-6.29, 8.61, 26.24], [-0.1, 1.33, 25.95], [-0.53, 0.4, 28.27], [1.77, 3.27, 28.78], [-0.0, 5.47, 7.8], [-2.08, 4.23, 7.13], [-2.08, 2.93, 9.35], [0.0, 7.35, 9.45], [0.0, 5.87, 11.55], [-2.08, 4.38, 11.49], [-2.08, 2.94, 13.59], [0.0, 7.36, 13.59], [0.0, 5.89, 15.68], [-2.08, 4.41, 15.68], [-2.08, 2.94, 17.76], [0.0, 7.36, 17.76], [0.0, 5.89, 19.84], [-2.08, 4.41, 19.84], [-2.08, 2.94, 21.92], [0.0, 7.36, 21.92], [0.02, 5.87, 23.96], [-2.08, 4.48, 23.91], [-2.09, 2.89, 25.84], [-0.11, 7.53, 25.88], [0.2, 5.95, 27.78], [-1.59, 4.11, 27.97], [-2.59, 6.26, 40.95], [-2.59, 4.05, 39.84], [-2.59, 6.26, 38.54], [-2.59, 4.05, 37.32], [-2.59, 6.26, 36.09], [-2.59, 4.05, 34.83], [-2.6, 6.25, 33.56], [-2.57, 4.05, 32.33], [-2.65, 6.28, 31.05], [-2.7, 4.0, 29.88], [-4.68, 3.31, 40.95], [-0.51, 6.99, 39.84], [-4.67, 3.32, 38.54], [-0.51, 7.0, 37.32], [-4.68, 3.32, 36.09], [-0.51, 6.99, 34.84], [-4.68, 3.32, 33.61], [-0.51, 6.98, 32.37], [-0.49, 9.18, 31.2], [-0.51, 7.05, 29.97], [-4.68, 7.73, 40.95], [-4.67, 5.52, 39.84], [-4.67, 7.73, 38.54], [-4.68, 5.52, 37.32], [-4.68, 7.73, 36.09], [-4.67, 5.54, 34.82], [-4.68, 7.75, 33.54], [-4.68, 5.52, 32.34], [-4.65, 7.7, 31.01], [-4.85, 5.33, 29.85], [-6.76, 4.78, 40.95], [-2.59, 8.46, 39.84], [-6.75, 4.79, 38.54], [-2.59, 8.47, 37.32], [-6.76, 4.79, 36.09], [-2.61, 8.46, 34.84], [-2.6, 10.68, 33.57], [-2.6, 8.46, 32.34], [-2.65, 10.66, 31.13], [-2.45, 8.52, 29.82], [1.57, 3.31, 40.95], [-6.76, 6.99, 39.84], [1.57, 3.32, 38.54], [-6.76, 7.0, 37.32], [1.57, 3.32, 36.09], [-6.75, 7.0, 34.83], [1.57, 3.31, 33.57], [-6.74, 6.99, 32.3], [1.6, 3.3, 31.1], [-6.69, 7.02, 29.74], [-0.51, 0.37, 40.95], [-4.67, 9.93, 39.84], [-0.51, 0.37, 38.54], [-4.68, 9.94, 37.32], [-0.51, 0.38, 36.09], [-4.68, 9.94, 34.82], [-0.5, 0.38, 33.54], [-4.69, 9.94, 32.29], [-0.49, 0.44, 31.02], [-4.57, 9.86, 29.69], [-0.51, 4.78, 40.95], [-0.51, 2.58, 39.84], [-0.51, 4.79, 38.54], [-0.51, 2.58, 37.32], [-0.51, 4.79, 36.09], [-0.52, 2.58, 34.82], [-0.51, 4.78, 33.58], [-0.5, 2.59, 32.29], [-0.51, 4.82, 31.11], [-0.45, 2.79, 29.65], [-2.59, 1.84, 40.95], [1.57, 5.52, 39.84], [-2.59, 1.84, 38.54], [1.57, 5.52, 37.32], [-2.59, 1.85, 36.09], [1.57, 5.53, 34.82], [-2.58, 1.85, 33.56], [1.58, 5.53, 32.33], [-2.55, 1.82, 31.05], [1.62, 5.47, 29.82]], "largest_force_eV_per_A": 0.011}, "notes_on_the_results": {"warnings": ["The joined cell has rearranged, moving an atom of P in InP by 1.3 Å, and another search could end elsewhere."]}, "run_times": ["structure search with the learned potential PET-MAD and D3 (146 atoms): 269 s on 16 vCPUs (AMD EPYC).", "r²SCAN+rVV10 potentials and edges of a bulk crystal in our DFT code (2 atoms): 13 s on 16 vCPUs (Intel Xeon).", "HSE06 band edges of a bulk crystal in our DFT code (2 atoms): 19 s on 16 vCPUs (Intel Xeon).", "r²SCAN+rVV10 relaxation of a slab in our DFT code, 3 runs (66 to 146 atoms): 39 to 415 s each on 16 vCPUs (AMD EPYC, Intel Xeon).", "r²SCAN+rVV10 single point of a slab in our DFT code (146 atoms): 247 s on 60 vCPUs (AMD EPYC).", "r²SCAN+rVV10 single point of a slab in our DFT code, 2 runs (66 to 80 atoms): 63 to 169 s each on 16 vCPUs (AMD EPYC)."]}